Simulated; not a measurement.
{"film": "amorphous In–Zn oxide (In:Zn = 1:1)", "defect": "an oxygen vacancy", "series": "Oxygen vacancies in amorphous In–Zn oxide (In:Zn = 1:1), from site to site", "method": "Plane-wave PAW DFT in our DFT code, at the one k-point (¼, ¼, ¼) and at the film's own fixed lattice. r²SCAN found the structures, with the middle of a smooth cutoff at 330 eV in the searches and then at 540 eV. HSE06, DD-PBE0 and HISS are single points at those structures, at 510 eV. DD-PBE0 has 1/ε∞ = 0.248 of exact exchange, by the film's calculated ε∞, and HISS is a double range-separated hybrid. An even number of electrons was relaxed without spin, and then tested for a lower magnetic state in r²SCAN, but in the hybrids only at saddles with a narrow gap. \"HSE06, relaxed\" is no single point, but has each structure converged again in HSE06. At each charge DFT relaxed starting structures about the site, and for a full shell that stayed there a learned potential proposed more. The lowest form at the site was taken, which needn't be the lowest in the cell. Where hops were searched, it then settled, step by step, into any lower minimum that it reaches with its electrons kept, either over less than 0.2 eV or, if that minimum is no hop away, by a way no higher than its lowest hop. Values are for the settled form unless they say otherwise. A vacancy lies at that O site of the perfect film which is left over when all O are matched to those by the least movement, so it can move while trapped electrons stay on some of the same metals. An ionised one often settles at another site, and its main level then includes that move. Annealing, which wasn't done, would let an ionised one find lower sites and the glass close up further about it, and so raise its levels. A hop moves an O or H by over 1.5 Å to another site, or changes what an H is bonded to. It keeps any trapped electrons at every minimum and saddle on its way, and in r²SCAN has a barrier back of at least 0.15 eV. Its barrier is r²SCAN's highest saddle over the start, with no zero-point energy or correction for images. Where it has several, those within 0.1 eV of that one were tested too, and some lower ones, as where its prefactor is large. Its rate adds the waiting time over any of them that lengthens the wait by a quarter or more in some method. An untested one may still be the slowest. A rate is along that one way, and counts no time in any minimum but the start. A hop's end may fall further. A single hop may be undone, so these aren't the activation energies of diffusion. Climbing-image nudged elastic bands (NEBs) ran towards the likeliest neighbouring minima. A saddle was sought at each hump, and any that converged was relaxed down both sides, until saddles, or NEBs with no hump, joined the two ends, or a few rounds had run. The lowest hops found are given, with each sort of end in turn. Rates are from harmonic transition-state theory with quantum modes and no thermal expansion, times Skodje and Truhlar's tunnelling factor for a parabolic barrier. A prefactor is one saddle's rate divided by exp(−barrier/kT), so it includes the zero-point energy, which the barrier leaves out. Every method's rate has r²SCAN's prefactor, in which any other mode within 15 cm⁻¹ of zero counts as 15. The modes are the whole cell's, at the lower cutoff. Structures and charges are r²SCAN's. In, Ga and Zn count as bonded to O within 2.65, 2.35 and 2.5 Å, and to H within 2.45, 2.2 and 2.25. A bond to O is broken or made if it passes that by 0.15 Å on both sides. Coordinates are in Å from the O, the vacant site, the H or the middle of two H.", "film's_making": "The film is modelled by 7 cubic, periodic and stoichiometric cells of 162 atoms, with no surface and no hydrogen of their own. A learned potential cooled each from a melt, at 10 K/ps from 1,900 to 700 K, at no pressure. 5 more of this film's cells were dropped for beginning to crystallise. r²SCAN relaxed the cells to zero pressure, though a cube keeps a shear stress of about 1 GPa, and aged them: it put a vacancy (neutral, and +2) or a proton at each O, or a hydride beside each metal atom, relaxed, undid that and relaxed again, and kept any form that was over 0.04 eV lower with no O–O or metal–metal bond. A wider search can still find lower ones. A sputtered or ALD film isn't made so, and its structure may differ.", "known_errors": "At 34 sites r²SCAN's search was repeated with twice the effort and another seed. Of their 50 lowest barriers, 37 stayed within 0.05 eV. The rest moved by a median of 24%, and three several-fold, mostly as the defect began in another form. At the full cutoff and with opposite finite differences, 12 hops' r²SCAN prefactors moved by 0.08 of a decade (root mean square; 20%), but the harmonic approximation itself wasn't tested. Converged again in cells eight times as large, in r²SCAN at the lower cutoff, 61 barriers moved by 0.10 eV (root mean square; 12% of their mean), and most where the defect rearranges the film widely. Nine more had saddles whose filled level lay over r²SCAN's conduction edge or within 0.3 eV of it, and at least four of those ionised. Even with their electrons kept at the defect, the nine fell by 25% on average (17% in HSE06 at those structures), and two by over 75%. At the same structures, 31 r²SCAN barriers differed in VASP by 0.05 eV (root mean square; 6%). Against the RPA at the same structures, 36 barriers of defects with H were on average 12% lower in r²SCAN, and 7 to 8% in HSE06 and DD-PBE0, while HISS's scattered by 12%. For 24 of bare vacancies, the root mean square difference was 5% in HSE06 and DD-PBE0, 10% in r²SCAN and 14% in HISS. ", "lab_check": "We found no measured barrier or rate that is known to be this defect's, so these values are unchecked. Models of films' anneals and transistors' drift that were built on like calculations have missed their tests against measurements.", "cell": {"atoms": "In36 Zn36 O90", "side_Å": 12.77, "film's_density_g/cm³": 6.32}, "site": "cell 2, site 108 (In3), an O that was chosen at random, apart from its cell's others", "charges": [{"charge": "+2", "start": {"vacant_O_site_in_the_perfect_film": {"its_metals_(and_how_many_O_each_has)": "In at 2.02 Å (4 O), In at 2.04 Å (5 O), In at 2.27 Å (6 O)", "Bader_charge_e": -1.26, "electron's_potential_energy_over_the_mean_at_O_eV": -0.1}}, "search": "13 relaxations at neighbouring places, 26 NEBs and 27 saddles", "hops": [{"hop": "the vacancy moves", "saddles_on_the_way": 2, "film's_change": {"furthest_move": "O by 2.04 Å", "move_over_0.5_Å": "4 O, 3 Zn and 1 In", "bonds_broken": "2 In–O and 5 Zn–O", "bonds_made": "2 In–O and 5 Zn–O"}, "saddle": {"its_unstable_mode_moves_most": "O", "moving_O's_metals": "In at 2.16 Å (5 O), Zn at 2.18 Å (4 O), Zn at 2.26 Å (4 O), Zn at 2.33 Å (5 O), In at 2.34 Å (5 O)", "atoms_within_3.5_Å_of_the_moving_O_xyz": "O 0.00 0.00 0.00; In 1.18 0.90 1.57; Zn 0.07 0.42 -2.14; Zn -1.07 1.98 0.19; Zn 1.87 -1.36 -0.30; In -1.24 -1.95 -0.32; O -1.56 -0.91 -2.04; O -0.31 2.25 -1.59; O 0.53 -2.54 -1.51; O 2.90 -0.06 0.93; O 0.43 -0.46 3.02; O 0.45 2.85 1.13; O -1.21 -2.85 1.50", "imaginary_wavenumber_cm⁻¹": 81}, "end": {"metals_about_the_emptied_site": "In2Zn2"}, "end_over_the_start_eV": {"r²SCAN": 0.44, "HSE06": 0.57, "DD-PBE0": 0.56, "HISS": 0.68, "HSE06, relaxed": 0.49}, "barrier_eV": {"r²SCAN": 0.63, "HSE06": 0.74, "DD-PBE0": 0.74, "HISS": 0.85, "HSE06, relaxed": 0.72}, "barrier's_range_across_methods": {"eV": 0.23, "percent_of_their_mean": 31}, "zero-point_change_eV": -0.02, "other_saddles_that_slow_it": [{"over_r²SCAN's_highest_eV": {"r²SCAN": -0.08, "HSE06": -0.16, "DD-PBE0": -0.16, "HISS": -0.27}, "imaginary_wavenumber_cm⁻¹": 35, "zero-point_change_eV": 0.02, "prefactor_THz": {"100 °C": 0.72, "250 °C": 0.78, "400 °C": 0.81}}], "rates": {"100 °C": {"prefactor_THz": 12.0, "log10_of_the_rate_per_second": {"r²SCAN": 4.2, "HSE06": 3.0, "DD-PBE0": 3.1, "HISS": 1.5, "HSE06, relaxed": 3.3}, "range_in_decades": 2.7}, "250 °C": {"prefactor_THz": 11.0, "log10_of_the_rate_per_second": {"r²SCAN": 6.5, "HSE06": 5.8, "DD-PBE0": 5.8, "HISS": 4.8, "HSE06, relaxed": 5.9}, "range_in_decades": 1.7}, "400 °C": {"prefactor_THz": 11.0, "log10_of_the_rate_per_second": {"r²SCAN": 7.7, "HSE06": 7.2, "DD-PBE0": 7.2, "HISS": 6.6, "HSE06, relaxed": 7.4}, "range_in_decades": 1.1}}, "notes": ["Its rates count the other saddle given too, while the barrier and the prefactor beside them are those of r²SCAN's highest alone. A height over it is from single points at both saddles, as the search left them, with spin tested only at a narrow gap. Relaxed HSE06 takes HSE06's."]}, {"hop": "the vacancy moves", "saddles_on_the_way": 3, "film's_change": {"furthest_move": "O by 2.07 Å", "move_over_0.5_Å": "3 O, 1 In and 2 Zn", "bonds_broken": "6 In–O and 2 Zn–O", "bonds_made": "4 In–O and 1 Zn–O"}, "saddle": {"its_unstable_mode_moves_most": "O", "moving_O's_metals": "In at 2.06 Å (4 O), In at 2.20 Å (6 O), In at 2.43 Å (6 O)", "atoms_within_3.5_Å_of_the_moving_O_xyz": "O 0.00 0.00 0.00; In -0.55 1.91 0.52; In -0.54 -2.07 0.50; In 2.32 -0.53 -0.48; Zn -0.49 0.06 -2.58; O 1.39 0.08 -2.30; O 1.45 -2.54 -0.25; O -0.29 -1.44 2.55; O -2.60 1.53 0.23; O 2.68 -0.65 1.55; O 0.50 3.21 -0.72; Zn 1.61 2.13 -1.99; In 1.67 0.47 2.95; O -2.58 -2.31 0.14; In -3.44 -0.44 0.14; O 3.05 1.52 -0.68", "imaginary_wavenumber_cm⁻¹": 76}, "end": {"metals_about_the_emptied_site": "In3Zn"}, "end_over_the_start_eV": {"r²SCAN": 0.26, "HSE06": 0.29, "DD-PBE0": 0.29, "HISS": 0.26, "HSE06, relaxed": 0.26}, "barrier_eV": {"r²SCAN": 0.82, "HSE06": 0.89, "DD-PBE0": 0.89, "HISS": 0.95, "HSE06, relaxed": 0.87}, "barrier's_range_across_methods": {"eV": 0.13, "percent_of_their_mean": 14}, "zero-point_change_eV": 0.0, "other_saddles_that_slow_it": [{"over_r²SCAN's_highest_eV": {"r²SCAN": -0.13, "HSE06": -0.04, "DD-PBE0": -0.04, "HISS": 0.05}, "imaginary_wavenumber_cm⁻¹": 69, "zero-point_change_eV": -0.03, "prefactor_THz": {"100 °C": 38.0, "250 °C": 35.0, "400 °C": 34.0}}, {"over_r²SCAN's_highest_eV": {"r²SCAN": -0.13, "HSE06": -0.05, "DD-PBE0": -0.05, "HISS": 0.03}, "imaginary_wavenumber_cm⁻¹": 46, "zero-point_change_eV": -0.03, "prefactor_THz": {"100 °C": 22.0, "250 °C": 20.0, "400 °C": 20.0}}], "rates": {"100 °C": {"prefactor_THz": 25.0, "log10_of_the_rate_per_second": {"r²SCAN": 2.3, "HSE06": 1.2, "DD-PBE0": 1.2, "HISS": -0.3, "HSE06, relaxed": 1.5}, "range_in_decades": 2.6}, "250 °C": {"prefactor_THz": 27.0, "log10_of_the_rate_per_second": {"r²SCAN": 5.5, "HSE06": 4.6, "DD-PBE0": 4.6, "HISS": 3.5, "HSE06, relaxed": 4.8}, "range_in_decades": 2.0}, "400 °C": {"prefactor_THz": 28.0, "log10_of_the_rate_per_second": {"r²SCAN": 7.2, "HSE06": 6.4, "DD-PBE0": 6.5, "HISS": 5.6, "HSE06, relaxed": 6.6}, "range_in_decades": 1.6}}, "notes": ["Its rates count the other saddles given too, while the barrier and the prefactor beside them are those of r²SCAN's highest alone. A height over it is from single points at both saddles, as the search left them, with spin tested only at a narrow gap. Relaxed HSE06 takes HSE06's."]}, {"hop": "the vacancy moves", "saddles_on_the_way": 4, "at_the_highest": "a rearrangement on the way", "film's_change": {"furthest_move": "O by 3.45 Å", "move_over_0.5_Å": "6 O and 5 Zn", "bonds_broken": "6 In–O and 6 Zn–O", "bonds_made": "7 In–O and 5 Zn–O"}, "saddle": {"its_unstable_mode_moves_most": "O", "moving_O's_metals": "Zn at 1.95 Å (4 O), Zn at 2.02 Å (4 O), In at 2.05 Å (5 O)", "atoms_within_3.5_Å_of_the_moving_O_xyz": "O 0.00 0.00 0.00; Zn -0.35 0.18 1.91; Zn 1.63 -1.02 -0.61; In -0.11 1.36 -1.52; O 1.71 -1.86 1.19; O -1.30 -0.57 -2.45; O 2.62 0.51 -1.37; O -0.93 -1.61 2.45; In -2.36 -1.72 -1.11; O 1.34 1.12 2.61; O 0.89 2.98 -0.50; In 2.24 2.11 0.87; O -1.43 1.75 2.27; O -3.19 -0.38 0.29; In -2.72 1.64 0.68; O -2.10 2.14 -1.41; O 1.46 -2.17 -2.25; In -0.04 -3.19 1.44", "imaginary_wavenumber_cm⁻¹": 47}, "end": {"metals_about_the_emptied_site": "InZn3"}, "end_over_the_start_eV": {"r²SCAN": -0.32, "HSE06": -0.22, "DD-PBE0": -0.22, "HISS": -0.18, "HSE06, relaxed": -0.22}, "barrier_eV": {"r²SCAN": 0.92, "HSE06": 1.06, "DD-PBE0": 1.06, "HISS": 1.13, "HSE06, relaxed": 0.99}, "barrier's_range_across_methods": {"eV": 0.21, "percent_of_their_mean": 21}, "zero-point_change_eV": -0.01, "other_saddles_that_slow_it": [{"over_r²SCAN's_highest_eV": {"r²SCAN": -0.1, "HSE06": -0.15, "DD-PBE0": -0.15, "HISS": -0.17}, "imaginary_wavenumber_cm⁻¹": 124, "zero-point_change_eV": 0.01, "prefactor_THz": {"100 °C": 13.0, "250 °C": 15.0, "400 °C": 15.0}}], "rates": {"100 °C": {"prefactor_THz": 46.0, "log10_of_the_rate_per_second": {"r²SCAN": 1.2, "HSE06": -0.6, "DD-PBE0": -0.6, "HISS": -1.6, "HSE06, relaxed": 0.2}, "range_in_decades": 2.8}, "250 °C": {"prefactor_THz": 48.0, "log10_of_the_rate_per_second": {"r²SCAN": 4.7, "HSE06": 3.4, "DD-PBE0": 3.5, "HISS": 2.8, "HSE06, relaxed": 4.1}, "range_in_decades": 2.0}, "400 °C": {"prefactor_THz": 49.0, "log10_of_the_rate_per_second": {"r²SCAN": 6.6, "HSE06": 5.7, "DD-PBE0": 5.7, "HISS": 5.2, "HSE06, relaxed": 6.2}, "range_in_decades": 1.5}}, "notes": ["Its rates count the other saddle given too, while the barrier and the prefactor beside them are those of r²SCAN's highest alone. A height over it is from single points at both saddles, as the search left them, with spin tested only at a narrow gap. Relaxed HSE06 takes HSE06's."]}]}, {"charge": "0", "start": {"vacant_O_site_in_the_perfect_film": {"its_metals_(and_how_many_O_each_has)": "In at 2.02 Å (4 O), In at 2.04 Å (5 O), In at 2.27 Å (6 O)", "Bader_charge_e": -1.26, "electron's_potential_energy_over_the_mean_at_O_eV": -0.1}, "trapped_electrons": {"of_the_highest_filled_level": "In with 3 O has 12% (and gains 0.59 e), In with 4 O has 10% (and gains 0.50 e)", "closest_of_those_metals": "In–In at 2.83 Å, against 3.46 in the perfect film"}}, "search": "14 relaxations at neighbouring places, 20 NEBs and 23 saddles", "ionising": "It can give electrons to the conduction band. In r²SCAN the lowest such way found has its top 1.22 eV over the start. That is only an upper bound, and has no rate, since the band lies well over its true edge at this k-point. That way is lower than any hop that was found at this charge, so in r²SCAN it would probably ionise first.", "hops": [{"hop": "the vacancy moves", "saddles_on_the_way": 3, "at_the_highest": "a rearrangement on the way", "film's_change": {"furthest_move": "O by 3.89 Å", "move_over_0.5_Å": "1 O and 1 In", "bonds_broken": "2 In–O and 1 Zn–O", "bonds_made": "3 In–O and 1 Zn–O"}, "saddle": {"its_unstable_mode_moves_most": "O", "moving_O's_metals": "In at 2.09 Å (4 O), Zn at 2.18 Å (4 O), In at 2.23 Å (4 O)", "atoms_within_3.5_Å_of_the_moving_O_xyz": "O 0.00 0.00 0.00; In -0.03 -0.86 -1.91; Zn -1.84 0.01 1.17; In 1.49 -1.43 0.85; Zn 1.82 1.64 1.07; In -0.75 2.66 -0.08; O 1.80 0.08 2.27; O -1.64 -1.77 1.78; O -2.13 -0.83 -2.08; O -1.80 1.88 1.80; O 0.88 0.58 -3.16; O 2.80 1.71 -0.76; In -3.04 0.94 -1.36", "imaginary_wavenumber_cm⁻¹": 197}, "end": {"trapped_electrons": {"of_the_highest_filled_level": "In with 3 O has 22% (and gains 0.74 e), In with 5 O has 11% (and gains 0.33 e)", "closest_of_those_metals": "In–In at 2.82 Å, against 3.28 in the perfect film"}, "metals_about_the_emptied_site": "In3Zn"}, "end_over_the_start_eV": {"r²SCAN": 0.99, "HSE06": 1.04, "DD-PBE0": 1.04, "HISS": 1.14, "HSE06, relaxed": 1.02}, "barrier_eV": {"r²SCAN": 1.9, "HSE06": 2.18, "DD-PBE0": 2.24, "HISS": 2.73, "HSE06, relaxed": 2.16}, "barrier's_range_across_methods": {"eV": 0.83, "percent_of_their_mean": 37}, "zero-point_change_eV": -0.06, "other_saddles_that_slow_it": [{"over_r²SCAN's_highest_eV": {"r²SCAN": -0.11, "HSE06": -0.38, "DD-PBE0": -0.42, "HISS": -0.84}, "imaginary_wavenumber_cm⁻¹": 96, "zero-point_change_eV": 0.01, "prefactor_THz": {"100 °C": 5.1, "250 °C": 5.9, "400 °C": 6.2}}], "rates": {"100 °C": {"prefactor_THz": 29.0, "log10_of_the_rate_per_second": {"HSE06": -16.0, "DD-PBE0": -16.8, "HISS": -23.4, "HSE06, relaxed": -15.8}, "range_in_decades": 7.7}, "250 °C": {"prefactor_THz": 22.0, "log10_of_the_rate_per_second": {"HSE06": -7.6, "DD-PBE0": -8.2, "HISS": -13.0, "HSE06, relaxed": -7.5}, "range_in_decades": 5.5}, "400 °C": {"prefactor_THz": 20.0, "log10_of_the_rate_per_second": {"HSE06": -3.0, "DD-PBE0": -3.4, "HISS": -7.2, "HSE06, relaxed": -2.9}, "range_in_decades": 4.3}}, "notes": ["At the saddle, in r²SCAN, the highest filled level lies over the conduction edge or within 0.3 eV of it, so in a larger cell the band may take its electrons.", "At the saddle, in HISS, two electrons are unpaired, though the structure was found without spin.", "Its rates count the other saddle given too, while the barrier and the prefactor beside them are those of r²SCAN's highest alone. A height over it is from single points at both saddles, as the search left them, with spin tested only at a narrow gap. Relaxed HSE06 takes HSE06's."]}]}], "note_on_the_runs": "A run of rough relaxations has up to four, with the time of all and the steps of the longest.", "run_times": ["rough r²SCAN relaxations of a search, in our DFT code, 8 runs (161 atoms): 99 to 394 s each on 8 vCPUs (AMD EPYC).", "rough r²SCAN bands, with their saddles and descents, in our DFT code, 46 runs (161 atoms): 100 to 1,817 s each on 8 vCPUs (AMD EPYC).", "r²SCAN saddle search and single point, in our DFT code, 5 runs (161 atoms): 220 to 410 s each on 8 vCPUs (AMD EPYC).", "single points in HSE06, DD-PBE0, HISS, with the search for lower states, in our DFT code, 8 runs (161 atoms): 36 to 195 s each on one H200.", "HSE06 saddle search and single point, in our DFT code, 4 runs (161 atoms): 35 to 55 s each on one H200.", "r²SCAN relaxation and single point, in our DFT code, 4 runs (161 atoms): 211 to 251 s each on 8 vCPUs (AMD EPYC).", "HSE06 relaxation and single point, in our DFT code, 4 runs (161 atoms): 19 to 29 s each on one H200.", "the whole cell's rough r²SCAN force constants, by finite differences, in our DFT code, 6 runs (161 atoms): 156 to 190 s each on one H200.", "the whole cell's rough r²SCAN force constants, by finite differences, in our DFT code, 5 runs (161 atoms): 174 to 210 s each on one H100.", "single points in r²SCAN, HSE06, DD-PBE0, HISS, with the search for lower states, in our DFT code, 12 runs (161 atoms): 39 to 197 s each on one H100."]}